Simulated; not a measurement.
{"material": "P3₁21 Se(10-10) on P6₃/mmc Al₅C₃N(0001)", "family": "junctions of semiconductors and insulators", "design": {"substrate": "Al5C3N", "film": "Se", "fit": 1}, "method": "One abrupt interface between two stoichiometric slabs in vacuum, at 0 K, with the film strained to the substrate. Indices are on the axes of each space group's standard setting. Each crystal was relaxed beforehand in r²SCAN+rVV10 in VASP. The learned potential PET-MAD ranked its faces and endings, and with D3 chose the arrangement, and but for magnetic metals and some other magnets set the film's thinning and inner displacements and each slab's far face, which DFT holds as they are. r²SCAN+rVV10 in our DFT code (PAW, 480 eV, dipole correction) relaxed up to 6 Å on each side of the interface, and the same atoms of each slab alone, for up to three pairs of endings. The values are those of the pair with the highest work of separation less the cost of its two cuts, which is the potential's less what the bare slabs gain in DFT. Band edges are those of the unstrained bulk crystals in HSE06, plus any spin–orbit shift from r²SCAN in VASP, lined up by the atoms' potentials in each slab's middle, and followed to the interface along any field there.", "check_against_measurements": {"summary": "The valence offsets were compared with published measurements on 103 pairs, whatever face was measured, and the conduction offsets on 40, many of them derived from measured gaps. They were 0.91 and 0.93 eV off (root mean square). Half of the valence offsets were within 0.38 eV, but 19 missed by over 1 eV, and the worst by 3.9 eV. Sorted afterwards, those with a face that is said to be made neutral by a partly filled plane, or with a warning of a field, did no better than predicting no change, and those with a gap of over 6 eV were about 1.2 eV off. The work and the dipole are unchecked. About a fifth of the library was added after this comparison: most of its magnets, ordered alloys and semimetals, every crystal of over 24 atoms, and those with Pr, Nd or a noble gas.", "properties": {"valence offset": {"bar": "missed, with a mean error in a change of 0.92 eV, against a bar of 0.35 and 1.76 for predicting no change", "least_change_taken_as_resolved": "0.95 eV"}, "conduction offset": {"bar": "missed, with a mean error in a change of 0.70 eV, against a bar of 0.35 and 1.42 for predicting no change", "least_change_taken_as_resolved": "0.95 eV"}}}, "warnings": ["Nothing tests how far the two crystals would react in time, or whether this interface could be grown. Other faces, endings or oxygen contents can give very different values."], "substrate": {"formula": "Al5C3N", "space_group": "P6_3/mmc", "lattice_lengths_A": [3.322, 3.322, 20.757], "face": "(0001)", "cells_in_the_ending": 1, "outer_planes_before_relaxing": "AlC, Al at 2.2 Å", "on_the_relaxed_bare_face": "each element's outermost atom lies at a depth of 0.0 Å for Al, 0.2 Å for C and 8.4 Å for N", "hse06_gap_eV": 2.3, "r2scan_rvv10_gap_without_spin_orbit_coupling_eV": 1.8, "spin_orbit_coupling_included": false, "bare_ionisation_energy_eV": 4.83, "bare_electron_affinity_eV": 2.53}, "film": {"formula": "Se", "space_group": "P3_121", "lattice_lengths_A": [4.312, 4.312, 5.031], "face": "(10-10)", "cells_in_the_ending": 1, "outer_planes_before_relaxing": "Se, Se at 0.9 Å, Se at 1.7 Å", "note": "The lattice lengths are the unstrained crystal's, and the bare levels the strained film's.", "hse06_gap_eV": 1.57, "r2scan_rvv10_gap_without_spin_orbit_coupling_eV": 1.09, "spin_orbit_coupling_included": true, "bare_ionisation_energy_eV": 5.38, "bare_electron_affinity_eV": 3.81}, "fit": "4 cells of Se(10-10) on 9 of Al₅C₃N(0001), with [2-423] along [11-20], in 86.0 Å² and 234 atoms; the film is strained by +0.1% and −0.9% in the plane and +1.3% along its normal", "values": {"valence_offset_eV": -0.33, "conduction_offset_eV": -1.05, "work_of_separation_J_per_m2": 0.38, "shortest_distance_across_A": 2.69, "interface_dipole_eV": 0.22, "alignment": "staggered (type II), with the lower conduction edge in Se and the higher valence edge in Al₅C₃N"}, "standard_errors": {}, "definitions": {"valence_offset_eV": "The film's valence edge less the substrate's.", "conduction_offset_eV": "The film's conduction edge less the substrate's.", "work_of_separation_J_per_m2": "The energy to part the interface into two relaxed slabs, with the film still strained.", "shortest_distance_across_A": "The shortest distance between an atom of the substrate and one of the film.", "interface_dipole_eV": "How far joining raises the film's levels against the substrate's, from where a common vacuum level puts them."}, "search": ["the learned potential PET-MAD, with D3's dispersion, relaxed 32 placings of 2 pairs of endings, and has a work of separation of 0.42 J/m² for this one", "Al₅C₃N ends, before relaxing and in one cell of its face, in AlC, Al at 2.2 Å", "Se ends, before relaxing and in one cell of its face, in Se, Se at 0.9 Å, Se at 1.7 Å", "Se is chiral, and the search may have laid it in either hand"], "other_endings": ["in the same DFT with Al₅C₃N ending in AlN, AlC at 2.1 Å, which ranks 0.08 J/m² behind: valence offset −0.13 eV, conduction offset −0.85 eV, dipole −0.01 eV and work of separation 0.30 J/m², with a bare ionisation energy of 5.27 eV for Al₅C₃N and Se–Al nearest across (its joined cell's furthest atom, of Se, moved 0.27 Å)"], "bonding": "shortest distance across 2.69 Å (Se–C, the film's atom first); contacts within 1.17 times their covalent radii and 0.7 Å of both atoms' shortest: Se–Al 1.2 per nm² at 2.73 Å", "structure": {"cell_A": [[9.967, 0.0, 0.0], [-4.983, 8.631, 0.0], [0.0, 0.0, 56.0]], "symbols": "Al N Al C Al C Al C Al Al N Al C Al C Al C Al Al N Al C Al C Al C Al Al N Al C Al C Al C Al Al N Al C Al C Al C Al Al N Al C Al C Al C Al Al N Al C Al C Al C Al Al N Al C Al C Al C Al Al N Al C Al C Al C Al Al N Al C Al C Al C Al Al N Al C Al C Al C Al Al N Al C Al C Al C Al Al N Al C Al C Al C Al Al N Al C Al C Al C Al Al N Al C Al C Al C Al Al N Al C Al C Al C Al Al N Al C Al C Al C Al Al N Al C Al C Al C Al Se Se Se Se Se Se Se Se Se Se Se Se Se Se Se Se Se Se Se Se Se Se Se Se Se Se Se Se Se Se Se Se Se Se Se Se Se Se Se Se Se Se Se Se Se Se Se Se Se Se Se Se Se Se Se Se Se Se Se Se Se Se Se Se Se Se Se Se Se Se Se Se", "substrate_atoms": 162, "positions_from_the_learned_potential_A": [[1.66, 0.96, 6.98], [-4.98, 8.63, 6.85], [4.98, 8.63, 8.88], [1.66, 0.96, 9.2], [1.66, 0.96, 11.11], [0.0, 0.0, 12.1], [-0.0, 1.92, 13.09], [-0.0, 1.92, 15.0], [0.0, 0.0, 15.3], [-0.0, 1.92, 17.29], [0.0, 0.0, 17.29], [0.0, 0.0, 19.28], [-0.0, 1.92, 19.57], [-0.0, 1.92, 21.48], [4.98, 8.63, 22.46], [1.66, 0.95, 23.45], [1.65, 0.95, 25.37], [9.96, 0.0, 25.67], [0.0, 3.83, 6.98], [-1.66, 2.87, 6.85], [8.31, 2.87, 8.88], [0.0, 3.83, 9.2], [0.0, 3.84, 11.11], [-1.66, 2.88, 12.1], [-1.66, 4.8, 13.09], [-1.66, 4.8, 15.0], [-1.66, 2.88, 15.3], [-1.66, 4.8, 17.29], [-1.66, 2.88, 17.29], [-1.66, 2.88, 19.28], [-1.66, 4.8, 19.57], [-1.67, 4.79, 21.49], [8.3, 2.88, 22.47], [-0.01, 3.83, 23.46], [0.01, 3.84, 25.39], [-1.64, 2.86, 25.76], [-1.66, 6.71, 6.98], [-3.32, 5.75, 6.85], [6.65, 5.75, 8.88], [-1.66, 6.71, 9.2], [-1.66, 6.71, 11.11], [-3.32, 5.75, 12.1], [-3.32, 7.67, 13.09], [-3.32, 7.67, 15.0], [-3.32, 5.75, 15.3], [-3.32, 7.67, 17.29], [-3.32, 5.75, 17.29], [-3.32, 5.75, 19.28], [-3.32, 7.67, 19.57], [-3.33, 7.67, 21.48], [6.64, 5.75, 22.47], [-1.67, 6.71, 23.48], [-1.67, 6.72, 25.41], [-3.32, 5.77, 25.77], [4.98, 0.96, 6.98], [-1.66, 8.63, 6.85], [-1.66, 8.63, 8.88], [4.99, 0.96, 9.2], [4.98, 0.96, 11.11], [-1.66, 8.63, 12.1], [3.32, 1.92, 13.09], [3.32, 1.92, 15.0], [-1.66, 8.63, 15.3], [3.32, 1.92, 17.29], [-1.66, 8.63, 17.29], [-1.66, 8.63, 19.28], [3.32, 1.92, 19.57], [3.32, 1.92, 21.48], [3.32, 0.0, 22.46], [4.98, 0.98, 23.47], [4.98, 0.99, 25.39], [3.31, 0.01, 25.66], [3.32, 3.83, 6.98], [1.66, 2.87, 6.85], [1.66, 2.87, 8.88], [3.32, 3.83, 9.2], [3.32, 3.84, 11.11], [1.66, 2.88, 12.1], [1.66, 4.8, 13.09], [1.66, 4.8, 15.0], [1.66, 2.88, 15.3], [1.66, 4.8, 17.29], [1.66, 2.88, 17.29], [1.66, 2.88, 19.28], [1.66, 4.8, 19.57], [1.66, 4.8, 21.49], [1.66, 2.88, 22.45], [3.34, 3.83, 23.47], [3.32, 3.82, 25.38], [1.66, 2.86, 25.61], [1.66, 6.71, 6.98], [0.0, 5.75, 6.85], [0.0, 5.75, 8.88], [1.66, 6.71, 9.2], [1.66, 6.71, 11.11], [-0.0, 5.75, 12.1], [-0.0, 7.67, 13.09], [-0.0, 7.67, 15.0], [-0.0, 5.75, 15.3], [-0.0, 7.67, 17.29], [-0.0, 5.75, 17.29], [-0.0, 5.75, 19.28], [-0.0, 7.67, 19.57], [0.0, 7.67, 21.49], [-0.0, 5.76, 22.46], [1.66, 6.71, 23.49], [1.64, 6.71, 25.42], [-0.02, 5.75, 25.65], [8.31, 0.96, 6.98], [1.66, 8.63, 6.85], [1.66, 8.63, 8.88], [8.31, 0.96, 9.2], [8.31, 0.96, 11.11], [1.66, 8.63, 12.1], [6.64, 1.92, 13.09], [6.64, 1.92, 15.0], [1.66, 8.63, 15.3], [6.64, 1.92, 17.29], [1.66, 8.63, 17.29], [1.66, 8.63, 19.28], [6.64, 1.92, 19.57], [6.65, 1.93, 21.49], [6.64, 0.0, 22.47], [8.3, 0.96, 23.48], [8.3, 0.95, 25.41], [6.64, 0.0, 25.7], [6.65, 3.83, 6.98], [4.99, 2.87, 6.85], [4.98, 2.87, 8.88], [6.65, 3.83, 9.2], [6.64, 3.84, 11.11], [4.98, 2.88, 12.1], [4.98, 4.8, 13.09], [4.98, 4.8, 15.0], [4.98, 2.88, 15.3], [4.98, 4.8, 17.29], [4.98, 2.88, 17.29], [4.98, 2.88, 19.28], [4.98, 4.8, 19.57], [4.99, 4.79, 21.49], [4.99, 2.88, 22.46], [6.65, 3.84, 23.52], [6.66, 3.85, 25.46], [4.99, 2.9, 25.77], [4.98, 6.71, 6.98], [3.32, 5.75, 6.85], [3.32, 5.75, 8.88], [4.99, 6.71, 9.2], [4.98, 6.71, 11.11], [3.32, 5.75, 12.1], [3.32, 7.67, 13.09], [3.32, 7.67, 15.0], [3.32, 5.75, 15.3], [3.32, 7.67, 17.29], [3.32, 5.75, 17.29], [3.32, 5.75, 19.28], [3.32, 7.67, 19.57], [3.32, 7.67, 21.49], [3.32, 5.76, 22.47], [4.98, 6.7, 23.49], [4.96, 6.71, 25.43], [3.3, 5.73, 25.73], [4.91, 4.59, 49.15], [6.99, 3.84, 48.37], [6.57, 1.7, 47.45], [-3.16, 5.58, 45.27], [5.16, 2.7, 44.42], [-1.48, 2.69, 43.56], [4.95, 4.5, 41.5], [7.03, 3.78, 40.63], [6.61, 1.61, 39.77], [-3.15, 5.58, 37.72], [5.16, 2.7, 36.85], [-1.48, 2.69, 35.99], [4.95, 4.5, 33.94], [7.09, 3.81, 33.15], [6.69, 1.66, 32.24], [-3.09, 5.4, 30.24], [5.07, 2.64, 28.71], [8.37, 2.61, 28.48], [7.41, 0.28, 49.15], [4.5, 8.16, 48.37], [4.07, 6.01, 47.45], [-0.67, 1.27, 45.27], [2.67, 7.02, 44.42], [-3.97, 7.0, 43.56], [7.44, 0.18, 41.5], [4.54, 8.1, 40.63], [4.12, 5.92, 39.77], [-0.66, 1.26, 37.72], [2.67, 7.02, 36.85], [-3.97, 7.0, 35.99], [7.44, 0.18, 33.94], [4.55, 8.09, 33.07], [4.14, 5.91, 32.22], [-0.45, 1.14, 30.03], [2.6, 7.11, 29.4], [5.81, 6.52, 28.43], [1.18, 2.43, 49.15], [3.26, 1.69, 48.37], [-2.16, 8.17, 47.45], [3.07, 3.42, 45.27], [1.42, 0.54, 44.42], [4.75, 0.53, 43.56], [1.21, 2.34, 41.5], [3.29, 1.62, 40.63], [-2.11, 8.08, 39.77], [3.08, 3.42, 37.72], [1.42, 0.54, 36.85], [4.75, 0.53, 35.99], [1.21, 2.34, 33.94], [3.3, 1.64, 33.03], [-2.13, 8.1, 32.25], [2.98, 3.35, 29.56], [1.34, 0.21, 28.87], [4.95, 0.31, 27.99], [-1.32, 6.75, 49.15], [0.76, 6.0, 48.37], [0.34, 3.85, 47.45], [0.58, 7.74, 45.27], [-1.07, 4.86, 44.42], [2.25, 4.85, 43.56], [-1.28, 6.66, 41.5], [0.8, 5.94, 40.63], [0.39, 3.77, 39.77], [0.59, 7.73, 37.72], [-1.07, 4.86, 36.85], [2.25, 4.85, 35.99], [-1.28, 6.66, 33.94], [0.81, 5.95, 33.05], [0.42, 3.78, 32.22], [0.43, 7.76, 30.06], [-1.05, 4.79, 29.21], [2.24, 5.14, 28.14]], "relaxed_positions_A": [[1.66, 0.96, 6.98], [-4.98, 8.63, 6.85], [4.98, 8.63, 8.88], [1.66, 0.96, 9.2], [1.66, 0.96, 11.11], [0.0, 0.0, 12.1], [0.0, 1.92, 13.09], [0.0, 1.92, 15.0], [0.0, 0.0, 15.3], [0.0, 1.92, 17.29], [0.0, 0.0, 17.29], [0.0, 0.0, 19.28], [0.0, 1.92, 19.57], [-0.0, 1.92, 21.48], [4.98, 8.63, 22.47], [1.66, 0.96, 23.46], [1.65, 0.96, 25.38], [9.96, 0.02, 25.65], [0.0, 3.83, 6.98], [-1.66, 2.87, 6.85], [8.31, 2.87, 8.88], [0.0, 3.83, 9.2], [0.0, 3.84, 11.11], [-1.66, 2.88, 12.1], [-1.66, 4.8, 13.09], [-1.66, 4.8, 15.0], [-1.66, 2.88, 15.3], [-1.66, 4.8, 17.29], [-1.66, 2.88, 17.29], [-1.66, 2.88, 19.28], [-1.66, 4.8, 19.57], [-1.67, 4.8, 21.49], [8.3, 2.88, 22.48], [-0.0, 3.84, 23.47], [0.01, 3.84, 25.39], [-1.63, 2.88, 25.72], [-1.66, 6.71, 6.98], [-3.32, 5.75, 6.85], [6.65, 5.75, 8.88], [-1.66, 6.71, 9.2], [-1.66, 6.71, 11.11], [-3.32, 5.75, 12.1], [-3.32, 7.67, 13.09], [-3.32, 7.67, 15.0], [-3.32, 5.75, 15.3], [-3.32, 7.67, 17.29], [-3.32, 5.75, 17.29], [-3.32, 5.75, 19.28], [-3.32, 7.67, 19.57], [-3.33, 7.67, 21.49], [6.65, 5.76, 22.49], [-1.66, 6.72, 23.48], [-1.65, 6.73, 25.41], [-3.31, 5.78, 25.73], [4.98, 0.96, 6.98], [-1.66, 8.63, 6.85], [-1.66, 8.63, 8.88], [4.99, 0.96, 9.2], [4.98, 0.96, 11.11], [-1.66, 8.63, 12.1], [3.32, 1.92, 13.09], [3.32, 1.92, 15.0], [-1.66, 8.63, 15.3], [3.32, 1.92, 17.29], [-1.66, 8.63, 17.29], [-1.66, 8.63, 19.28], [3.32, 1.92, 19.57], [3.32, 1.92, 21.48], [3.33, 0.0, 22.47], [4.98, 0.97, 23.47], [4.98, 0.99, 25.4], [3.3, 0.01, 25.64], [3.32, 3.83, 6.98], [1.66, 2.87, 6.85], [1.66, 2.87, 8.88], [3.32, 3.83, 9.2], [3.32, 3.84, 11.11], [1.66, 2.88, 12.1], [1.66, 4.8, 13.09], [1.66, 4.8, 15.0], [1.66, 2.88, 15.3], [1.66, 4.8, 17.29], [1.66, 2.88, 17.29], [1.66, 2.88, 19.28], [1.66, 4.8, 19.57], [1.66, 4.8, 21.48], [1.66, 2.88, 22.46], [3.33, 3.84, 23.47], [3.33, 3.83, 25.39], [1.66, 2.87, 25.62], [1.66, 6.71, 6.98], [0.0, 5.75, 6.85], [0.0, 5.75, 8.88], [1.66, 6.71, 9.2], [1.66, 6.71, 11.11], [0.0, 5.75, 12.1], [0.0, 7.67, 13.09], [0.0, 7.67, 15.0], [0.0, 5.75, 15.3], [0.0, 7.67, 17.29], [0.0, 5.75, 17.29], [0.0, 5.75, 19.28], [0.0, 7.67, 19.57], [0.0, 7.67, 21.49], [0.0, 5.76, 22.48], [1.66, 6.71, 23.49], [1.66, 6.72, 25.44], [-0.01, 5.75, 25.66], [8.31, 0.96, 6.98], [1.66, 8.63, 6.85], [1.66, 8.63, 8.88], [8.31, 0.96, 9.2], [8.31, 0.96, 11.11], [1.66, 8.63, 12.1], [6.64, 1.92, 13.09], [6.64, 1.92, 15.0], [1.66, 8.63, 15.3], [6.64, 1.92, 17.29], [1.66, 8.63, 17.29], [1.66, 8.63, 19.28], [6.64, 1.92, 19.57], [6.65, 1.93, 21.49], [6.64, 0.0, 22.49], [8.3, 0.97, 23.48], [8.3, 0.96, 25.41], [6.66, 0.01, 25.69], [6.65, 3.83, 6.98], [4.99, 2.87, 6.85], [4.98, 2.87, 8.88], [6.65, 3.83, 9.2], [6.64, 3.84, 11.11], [4.98, 2.88, 12.1], [4.98, 4.8, 13.09], [4.98, 4.8, 15.0], [4.98, 2.88, 15.3], [4.98, 4.8, 17.29], [4.98, 2.88, 17.29], [4.98, 2.88, 19.28], [4.98, 4.8, 19.57], [4.99, 4.8, 21.49], [4.99, 2.88, 22.48], [6.66, 3.84, 23.52], [6.67, 3.85, 25.47], [4.99, 2.91, 25.73], [4.98, 6.71, 6.98], [3.32, 5.75, 6.85], [3.32, 5.75, 8.88], [4.99, 6.71, 9.2], [4.98, 6.71, 11.11], [3.32, 5.75, 12.1], [3.32, 7.67, 13.09], [3.32, 7.67, 15.0], [3.32, 5.75, 15.3], [3.32, 7.67, 17.29], [3.32, 5.75, 17.29], [3.32, 5.75, 19.28], [3.32, 7.67, 19.57], [3.33, 7.67, 21.49], [3.32, 5.76, 22.48], [4.99, 6.71, 23.49], [4.98, 6.72, 25.43], [3.33, 5.74, 25.71], [4.88, 4.53, 49.1], [6.96, 3.78, 48.31], [6.53, 1.63, 47.39], [-3.19, 5.52, 45.21], [5.13, 2.64, 44.36], [-1.51, 2.62, 43.5], [4.92, 4.43, 41.45], [7.0, 3.72, 40.58], [6.58, 1.55, 39.72], [-3.18, 5.51, 37.66], [5.13, 2.64, 36.79], [-1.51, 2.62, 35.93], [4.92, 4.43, 33.88], [7.07, 3.74, 33.12], [6.64, 1.6, 32.17], [-3.13, 5.4, 30.29], [5.08, 2.63, 28.83], [8.38, 2.61, 28.53], [7.38, 0.21, 49.1], [4.47, 8.1, 48.31], [4.04, 5.95, 47.39], [-0.7, 1.2, 45.21], [2.64, 6.96, 44.36], [-4.01, 6.94, 43.5], [7.41, 0.12, 41.45], [4.51, 8.03, 40.58], [4.09, 5.86, 39.72], [-0.69, 1.2, 37.66], [2.64, 6.96, 36.79], [-4.01, 6.94, 35.93], [7.41, 0.12, 33.88], [4.53, 8.03, 33.02], [4.09, 5.84, 32.15], [-0.51, 1.14, 30.1], [2.58, 7.1, 29.44], [5.82, 6.61, 28.5], [1.15, 2.37, 49.1], [3.23, 1.62, 48.31], [-2.19, 8.11, 47.39], [3.04, 3.36, 45.21], [1.39, 0.48, 44.36], [4.72, 0.47, 43.5], [1.18, 2.28, 41.45], [3.26, 1.56, 40.58], [-2.14, 8.02, 39.72], [3.05, 3.36, 37.66], [1.39, 0.48, 36.79], [4.72, 0.47, 35.93], [1.18, 2.28, 33.88], [3.28, 1.58, 33.0], [-2.18, 8.03, 32.19], [2.94, 3.31, 29.6], [1.38, 0.27, 28.98], [4.95, 0.36, 28.01], [-1.35, 6.69, 49.1], [0.73, 5.94, 48.31], [0.31, 3.79, 47.39], [0.55, 7.68, 45.21], [-1.1, 4.8, 44.36], [2.22, 4.78, 43.5], [-1.31, 6.59, 41.45], [0.77, 5.88, 40.58], [0.36, 3.7, 39.72], [0.56, 7.67, 37.66], [-1.1, 4.8, 36.79], [2.22, 4.78, 35.93], [-1.31, 6.59, 33.88], [0.8, 5.9, 33.04], [0.39, 3.72, 32.17], [0.41, 7.71, 30.13], [-1.06, 4.8, 29.27], [2.26, 5.13, 28.14]], "largest_force_eV_per_A": 0.025}, "run_times": ["structure search with the learned potential PET-MAD and D3 (234 atoms): 1,046 s on 16 vCPUs (AMD EPYC).", "r²SCAN+rVV10 potentials and edges of a bulk crystal in our DFT code, 2 runs (3 to 18 atoms): 10 to 14 s each on 16 vCPUs (AMD EPYC, Intel Xeon).", "HSE06 band edges of a bulk crystal in our DFT code, 2 runs (3 to 18 atoms): 8 to 12 s each on 16 vCPUs (AMD EPYC).", "r²SCAN+rVV10 relaxation of a slab in our DFT code, 5 runs (72 to 234 atoms): 74 to 682 s each on 16 vCPUs (AMD EPYC, Intel Xeon).", "r²SCAN+rVV10 single point of a slab in our DFT code, 5 runs (72 to 234 atoms): 74 to 708 s each on 16 vCPUs (AMD EPYC, Intel Xeon)."]}